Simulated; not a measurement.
{"formula": "Ba3CaPdO6", "space_group": "R-3c", "property": "lattice thermal conductivity", "of": {"temperature_K": 600}, "method": {"name": "the phonons' Boltzmann equation with three-phonon, four-phonon and isotope scattering, and wave-like tunnelling between branches, on forces from r²SCAN", "program": "The DFT code, phono3py 4.13 and FourPhonon 1.3, with our own scripts for the force constants", "known_error": "In our test of r²SCAN near 300 K on 44 crystals that are bonded in three dimensions, it lay typically 13% above single crystals' measured values and 50% above polycrystals', and one in ten was off by a factor of 2."}, "notes": ["The crystal is taken as perfectly ordered, and any mixing of its elements on one kind of site, as in a solid solution, would usually lower the conductivity, and greatly if their masses differ widely.", "The conductivity is a mean over directions, for the perfect lattice as it is at 0 K, whether or not that survives to this temperature.", "The force constants were fitted to the forces in 64 randomly displaced supercells, with Born charges found by perturbation theory with r²SCAN.", "The strongest bonds set the cubic forces' share, which says little of a loosely held atom.", "The carriers' medians are weighted by the heat that each mode carries, and that of the free path needn't be the product of the other two. These medians follow whichever modes still carry the heat, so more scattering can raise them.", "Branches are counted from the lowest at each wavevector.", "The phonons' mesh has 375 wavevectors, and a listed mode's share of the heat is that of all its equivalent wavevectors together. The modes nearest Γ also stand for the longer waves that the mesh misses, so their shares, and those of the lowest frequencies, depend on the mesh.", "Tunnelling between branches is in the conductivity, and is left out of the shares of the heat and of the medians.", "Wavevectors q are in the reciprocal axes of the conventional cell.", "The remaining notes are on the crystal's structure and ground state.", "In our tests on compounds of Rh, Ir, Pd, Pt or Au with oxygen or a halogen, the gap in r²SCAN was typically 30 to 50% narrower than HSE06's, which may itself be too wide."], "values": {"conductivity_W_per_m_K": 2.7, "conductivity_by_axis_W_per_m_K": {"a": 2.2, "b": 2.2, "c": 3.6}, "isotopically_pure_conductivity_W_per_m_K": 2.7, "conductivity_in_100_nm_grains_W_per_m_K": 2.2, "conductivity_by_axis_within_one_100_nm_grain_W_per_m_K": {"a": 1.7, "b": 1.7, "c": 3.0}, "frequency_below_which_heat_is_carried_in_100_nm_grains_cm-1": {"50%": 67, "90%": 222}, "percent_of_heat_by_the_lowest_three_branches_in_100_nm_grains": 60, "lattice_thermal_diffusivity_mm2_per_s": 1.1, "isochoric_heat_capacity_MJ_per_m3_K": 2.46, "heat_carriers": {"median_free_path_nm": 18, "median_speed_km_per_s": 2.7, "median_lifetime_ps": 5.5, "percent_of_heat_capacity_that_carries_half_the_heat": 0.86}, "frequency_below_which_heat_is_carried_cm-1": {"50%": 55, "90%": 200}, "percent_of_heat_by_frequency_cm-1": {"0 to 50": 45, "50 to 100": 29, "100 to 150": 10, "150 to 200": 6, "200 to 250": 3, "250 to 300": 3, "over 300": 5}, "percent_of_heat_by_branch": {"1": 21, "2": 23, "3": 24, "4": 2, "5": 1, "6": 1, "7 to 66": 28}, "modes_that_carry_the_most_heat": [{"branch": 3, "at": "q = (1/5, 0, 0)", "equivalent_wavevectors": 6, "frequency_cm-1": 39, "speed_km_per_s": 5.1, "lifetime_ps": 16, "percent_of_heat": 6.7}, {"branch": 1, "at": "q = (1/5, 0, 0)", "equivalent_wavevectors": 6, "frequency_cm-1": 21, "speed_km_per_s": 2.8, "lifetime_ps": 32, "percent_of_heat": 3.9}, {"branch": 3, "at": "q = (0, 0, 1/5)", "equivalent_wavevectors": 2, "frequency_cm-1": 32, "speed_km_per_s": 5.4, "lifetime_ps": 30, "percent_of_heat": 3.5}, {"branch": 3, "at": "q = (1/5, 0, 1/5)", "equivalent_wavevectors": 6, "frequency_cm-1": 49, "speed_km_per_s": 4.9, "lifetime_ps": 10, "percent_of_heat": 3.1}, {"branch": 3, "at": "q = (0, 1/5, 1/5)", "equivalent_wavevectors": 6, "frequency_cm-1": 48, "speed_km_per_s": 4.8, "lifetime_ps": 9.5, "percent_of_heat": 2.8}, {"branch": 2, "at": "q = (0, 1/5, 1/5)", "equivalent_wavevectors": 6, "frequency_cm-1": 29, "speed_km_per_s": 3.0, "lifetime_ps": 24, "percent_of_heat": 2.7}, {"branch": 2, "at": "q = (1/5, 0, 1/5)", "equivalent_wavevectors": 6, "frequency_cm-1": 29, "speed_km_per_s": 3.0, "lifetime_ps": 24, "percent_of_heat": 2.7}, {"branch": 2, "at": "q = (1/5, 0, 0)", "equivalent_wavevectors": 6, "frequency_cm-1": 21, "speed_km_per_s": 2.8, "lifetime_ps": 20, "percent_of_heat": 2.3}], "heat_capacity_weighted_anharmonic_linewidth_percent_of_frequency": 3.5, "cubic_forces_at_classical_thermal_displacements_percent_of_harmonic": 22, "four_phonon_percent_of_heat_carrying_phonons_scattering": 7, "tunnelling_percent_of_conductivity": 14}, "structure": {"cell": {"a": 10.237, "c": 11.727}, "sites": [["Ba", "18e", 0.3635, 0, 0.25], ["Ca", "6a", 0, 0, 0.25], ["Pd", "6b", 0, 0, 0], ["O", "36f", 0.0181, 0.1684, 0.3935]], "relaxed_in": "r²SCAN", "starting_structure": "a guess, made by putting other elements into another crystal's structure, and relaxing or resizing it with learned potentials"}, "ground_state": {"method": "r²SCAN", "program": "dft", "energy_above_hull_meV_per_atom": 0, "magnetic_order": "none"}, "notes_on_the_results": {"notes": ["The conductivity would be 7% higher without four-phonon scattering, and unchanged in the relaxation-time approximation.", "Our own correction for the longest sound waves, which phono3py's mesh samples poorly, gives 12% of the conductivity.", "The grains' walls are taken to scatter every phonon. The conductivity in grains includes 0.38 W/(m K) of tunnelling, which was calculated again with the walls' scattering added to the modes' widths. The values by axis within one grain include tunnelling.", "Tunnelling isn't calculated again for the mean values without four-phonon scattering and with one isotope of each element, but is held at 0.38 W/(m K).", "By the fitted force constants, the lowest optical mode at Γ is 88 cm⁻¹, with 99% of its kinetic energy on Ba; and the lowest mode of the waves that double the cell, at q = (1/2, 0, 1/2), is 62 cm⁻¹, moving the atoms mostly perpendicular to c, with 76% of its kinetic energy on Ba. A mode can be low because its atoms are heavy, so these shares needn't show which atom is held most loosely.", "A separate calculation of its harmonic spectrum, by frozen waves, found no imaginary mode at its own wavevectors."]}, "run_times": {"this_property": ["Drawing of randomly displaced supercells: 3 s on 4 vCPUs (AMD EPYC).", "r²SCAN single point, 68 runs: from 8 s (66 atoms, 4 k-points) to 33 s (110 atoms, 2×2×2 k-mesh) on 16 vCPUs (AMD EPYC), summing to 18 min.", "r²SCAN DFPT permittivity and Born charges with their ground state (22 atoms, 54 k-points, further k-points of its own for the field's response): 22 s on 16 vCPUs (AMD EPYC).", "phono3py and FourPhonon, phonon Boltzmann transport with three-phonon scattering and randomly sampled four-phonon processes, after a fit of force constants to given forces (22 atoms, 375 three-phonon q-points): 7.8 min on 16 vCPUs (Intel Xeon).", "Together these used 6.9 vCPU-hours."]}}